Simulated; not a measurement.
{"film": "amorphous In–Zn oxide (In:Zn = 5:1)", "defect": "one added F", "series": "Added F atoms in amorphous In–Zn oxide (In:Zn = 5:1), from site to site", "method": "Plane-wave PAW DFT in our DFT code, at the one k-point (¼, ¼, ¼) and at the film's own fixed lattice. r²SCAN found the structures, with the middle of a smooth cutoff at 330 eV in the searches and then at 540 eV. HSE06, DD-PBE0 and HISS are single points at those structures, at 510 eV. DD-PBE0 has 1/ε∞ = 0.244 of exact exchange, by the film's calculated ε∞, and HISS is a double range-separated hybrid. An even number of electrons was relaxed without spin, and then tested for a lower magnetic state in r²SCAN, but not in the hybrids. \"HSE06, relaxed\" is no single point, but has each structure converged again in HSE06. At each charge DFT relaxed starting structures about the site. Where a first round of those gave a form of the wanted sort, with an even number of electrons, a learned potential proposed more. The lowest form of that sort was taken, which needn't be the lowest in the cell. Where hops were searched, it then settled, step by step, into any lower minimum that it reaches with its charge kept, either over less than 0.2 eV or, if that minimum is no hop away, by a way no higher than its lowest hop. The film wasn't annealed about it. Only the ion F⁻ was searched, between the film's atoms or in the place of an O that it pushes out. The first starts lay within about 3.5 Å of the chosen O, and were followed wherever they relaxed to. A hop moves the defect by over 1.5 Å, or changes which anions are bonded to each other. It keeps its charge all the way, and in r²SCAN has a barrier back of at least 0.15 eV. Ways on which the charge leaves for a band weren't aimed at, and don't count. A move of under 2.5 Å counts only if the ion both loses a metal and gains one. Changing places with an O was hardly searched. A hop may only cross the void that it's in, and leaving that can take several times as much, so the lowest doesn't show how mobile it is. A hop's barrier is r²SCAN's highest saddle over the start, with no zero-point energy or correction for images. Where it has several, those within 0.1 eV of that one were tested too, and some lower ones, as where its prefactor is large. Its rate adds the waiting time over any of them that lengthens the wait by a quarter or more in some method. An untested one may still be the slowest. A rate is along that one way, and counts no time in any minimum but the start. A hop's end may fall further. A single hop may be undone, so these aren't the activation energies of diffusion. Climbing-image nudged elastic bands (NEBs) ran towards the likeliest neighbouring minima. A saddle was sought at each hump, and any that converged was relaxed down both sides, until saddles, or NEBs with no hump, joined the two ends, or a few rounds had run. The lowest hops found are given, with each sort of end in turn. Rates are from harmonic transition-state theory with quantum modes and no thermal expansion, times Skodje and Truhlar's tunnelling factor for a parabolic barrier. A prefactor is one saddle's rate divided by exp(−barrier/kT), so it includes the zero-point energy, which the barrier leaves out. Every method's rate has r²SCAN's prefactor, in which any other mode within 15 cm⁻¹ of zero counts as 15. The modes are the whole cell's, at the lower cutoff. Structures and charges are r²SCAN's. A way that was still unjoined after a few rounds of NEBs was dropped, unless those put it under every joined hop, in which case more were run. In, Ga and Zn count as bonded to O, F or N within 2.65, 2.35 and 2.5 Å, and to Cl within 0.35 more. Two anions are bonded within 2.1 Å, or 2.3 with Cl. A metal's count of O leaves out an added O₂. Its bond to O is broken or made if it passes that length by 0.15 Å on both sides.", "film's_making": "The film is modelled by 7 cubic, periodic and stoichiometric cells of 174 atoms, with no surface and no hydrogen of their own. A learned potential cooled each from a melt, at 30 K/ps from 1,900 to 700 K, at no pressure. Most compositions were cooled more slowly, but those like this one then tend to crystallise. 1 more of this film's cells was dropped for beginning to crystallise. r²SCAN relaxed the cells to zero pressure, though a cube keeps a shear stress of about 1 GPa, and aged them: it put a vacancy (neutral, and +2) or a proton at each O, or a hydride beside each metal atom, relaxed, undid that and relaxed again, and kept any form that was over 0.04 eV lower with no O–O or metal–metal bond. A wider search can still find lower ones. A sputtered or ALD film isn't made so, and its structure may differ.", "known_errors": "At 14 sites of seven such defects in two compositions, r²SCAN's search was repeated with about twice the starts and paths. Two, of F and Cl in an O's place, found lower starts and hadn't ended. Of the others' 14 lowest barriers, eight stayed within 0.05 eV, and six fell, by 3 to 23%, so a lower hop is often missed. Converged again in cells four times as large, in r²SCAN at the lower cutoff, 13 barriers moved by 0.06 eV (root mean square; 4% of their mean), and one of them by about 20%. Another, which moves 26 atoms, didn't converge there. At the same structures, 94 r²SCAN barriers, none of them O₂'s, differed in VASP by 0.05 eV (root mean square; 4% of their mean), and the oxide ion's by 9%. Against the RPA at the same structures, 131 barriers of F, Cl, N₂ and the oxide ion differed by 8% in r²SCAN, 4% in HSE06, 5% in DD-PBE0 and 14% in HISS (root mean squares, over their mean of 1.3 eV). These defects' prefactors weren't tested, and nor was the harmonic approximation.", "lab_check": "We know of no measured barrier or rate that is surely this defect's, so these values are unchecked.", "cell": {"atoms": "In60 Zn12 O102", "side_Å": 13.25, "film's_density_g/cm³": 6.63}, "site": "cell 4, site 123, an O that was chosen at random, apart from its cell's others", "charges": [{"charge": "−1", "start": {"it_is": "a fluoride ion", "its_anions": [{"atom": "F", "its_metals_(and_how_many_O_each_has)": "In at 2.18 Å (5 O), In at 2.21 Å (5 O), In at 2.23 Å (4 O)", "Bader_charge_e": -0.8}]}, "search": "21 relaxations at neighbouring places, 18 NEBs and 20 saddles, some of which may be the same", "hops": [{"hop": "F moves to another place", "its_move_Å": 2.58, "its_metals": {"kept": "In", "lost": "In2", "gained": "In2"}, "saddles_on_the_way": 1, "film's_change": {"furthest_move": "F by 2.58 Å", "move_over_0.5_Å": "1 F, 2 O and 1 In", "bonds_broken": "2 In–O", "bonds_made": "3 In–O"}, "saddle": {"its_unstable_mode_moves_most": "F", "its_anions": [{"atom": "F", "its_metals_(and_how_many_O_each_has)": "In at 2.09 Å (5 O), In at 2.15 Å (4 O), In at 2.54 Å (5 O)", "Bader_charge_e": -0.81}], "atoms_within_3.5_Å_of_the_moving_F_xyz": "F 0.00 0.00 0.00; In 1.67 -1.09 0.64; In -0.91 1.94 -0.24; O -1.48 0.66 -1.78; O 0.59 -2.27 -0.76; In -1.25 -1.42 -1.70; O 0.73 2.22 1.10; O 0.58 -0.76 2.44; O 3.13 -0.17 -0.47; O -2.07 1.90 1.54; In 0.20 1.43 2.93; In 2.55 1.07 -2.11", "imaginary_wavenumber_cm⁻¹": 107}, "end": {"it_is": "a fluoride ion", "its_anions": [{"atom": "F", "its_metals_(and_how_many_O_each_has)": "In at 2.29 Å (4 O), In at 2.30 Å (5 O), In at 2.34 Å (5 O)", "Bader_charge_e": -0.81}]}, "end_over_the_start_eV": {"r²SCAN": 0.64, "HSE06": 0.82, "DD-PBE0": 0.81, "HISS": 1.07, "HSE06, relaxed": 0.8}, "barrier_eV": {"r²SCAN": 0.97, "HSE06": 0.99, "DD-PBE0": 0.99, "HISS": 1.06, "HSE06, relaxed": 0.98}, "barrier's_range_across_methods": {"eV": 0.09, "percent_of_their_mean": 9}, "zero-point_change_eV": -0.02, "rates": {"100 °C": {"prefactor_THz": 9.1, "log10_of_the_rate_per_second": {"r²SCAN": -0.2, "HSE06": -0.4, "DD-PBE0": -0.4, "HISS": -1.4, "HSE06, relaxed": -0.3}, "range_in_decades": 1.2}, "250 °C": {"prefactor_THz": 8.9, "log10_of_the_rate_per_second": {"r²SCAN": 3.6, "HSE06": 3.4, "DD-PBE0": 3.4, "HISS": 2.7, "HSE06, relaxed": 3.5}, "range_in_decades": 0.9}, "400 °C": {"prefactor_THz": 8.8, "log10_of_the_rate_per_second": {"r²SCAN": 5.7, "HSE06": 5.6, "DD-PBE0": 5.6, "HISS": 5.0, "HSE06, relaxed": 5.6}, "range_in_decades": 0.7}}, "notes": ["In HISS there is little or no barrier back, so the end wouldn't last."]}, {"hop": "F moves to another place", "its_move_Å": 2.7, "its_metals": {"kept": "In", "lost": "In2", "gained": "In3"}, "saddles_on_the_way": 1, "film's_change": {"furthest_move": "F by 2.70 Å", "move_over_0.5_Å": "1 F, 2 In and 2 O", "bonds_broken": "4 In–O", "bonds_made": "3 In–O"}, "saddle": {"its_unstable_mode_moves_most": "F", "its_anions": [{"atom": "F", "its_metals_(and_how_many_O_each_has)": "In at 2.29 Å (5 O), In at 2.45 Å (5 O), In at 2.47 Å (4 O)", "Bader_charge_e": -0.83}], "atoms_within_3.5_Å_of_the_moving_F_xyz": "F 0.00 0.00 0.00; In -1.05 -2.01 0.28; O -1.22 -0.64 2.00; In -0.97 1.49 1.69; In -0.03 1.87 -1.62; O 1.59 0.66 -1.83; O 0.10 2.66 0.35; In 0.97 -0.91 2.36; O 0.22 -2.45 -1.40; In 2.80 0.46 -0.18; O 0.72 -2.72 1.28; Zn 1.25 -0.98 -2.74; O -2.61 -1.54 -1.01; O 0.91 1.28 2.89; O -2.13 1.65 -1.91; O 2.87 -0.61 1.59; In -3.40 0.36 -0.43", "imaginary_wavenumber_cm⁻¹": 127}, "end": {"it_is": "a fluoride ion", "its_anions": [{"atom": "F", "its_metals_(and_how_many_O_each_has)": "In at 2.21 Å (5 O), In at 2.30 Å (4 O), In at 2.34 Å (5 O), In at 2.45 Å (5 O)", "Bader_charge_e": -0.81}]}, "end_over_the_start_eV": {"r²SCAN": 0.64, "HSE06": 0.77, "DD-PBE0": 0.76, "HISS": 0.95, "HSE06, relaxed": 0.75}, "barrier_eV": {"r²SCAN": 1.1, "HSE06": 1.27, "DD-PBE0": 1.26, "HISS": 1.57, "HSE06, relaxed": 1.25}, "barrier's_range_across_methods": {"eV": 0.47, "percent_of_their_mean": 36}, "zero-point_change_eV": -0.09, "rates": {"100 °C": {"prefactor_THz": 670.0, "log10_of_the_rate_per_second": {"r²SCAN": 0.0, "HSE06": -2.4, "DD-PBE0": -2.2, "HISS": -6.3, "HSE06, relaxed": -2.0}, "range_in_decades": 6.3}, "250 °C": {"prefactor_THz": 500.0, "log10_of_the_rate_per_second": {"r²SCAN": 4.1, "HSE06": 2.4, "DD-PBE0": 2.5, "HISS": -0.4, "HSE06, relaxed": 2.7}, "range_in_decades": 4.5}, "400 °C": {"prefactor_THz": 440.0, "log10_of_the_rate_per_second": {"r²SCAN": 6.4, "HSE06": 5.1, "DD-PBE0": 5.2, "HISS": 2.9, "HSE06, relaxed": 5.3}, "range_in_decades": 3.5}}}], "barriers_of_the_other_hops_that_were_found,_in_r²SCAN_at_the_lower_cutoff_eV": [1.53, 1.75, 1.89, 2.2]}], "note_on_the_runs": "A run of rough relaxations has up to four, with the time of all and the steps of the longest.", "run_times": ["rough r²SCAN relaxations of a search, in our DFT code, 6 runs (175 atoms): 132 to 2,595 s each on 4 vCPUs (AMD EPYC, Intel Xeon).", "rough r²SCAN bands, with their saddles and descents, in our DFT code, 18 runs (175 atoms): 247 to 6,207 s each on 4 vCPUs (AMD EPYC, AMD EPYC 9755, Intel Xeon).", "r²SCAN saddle search and single point, in our DFT code, 2 runs (175 atoms): 302 to 325 s each on 8 vCPUs (AMD EPYC 9755, Intel Xeon).", "single points in HSE06, DD-PBE0, HISS, with the search for lower states, in our DFT code, 4 runs (175 atoms): 40 s each on one H100.", "HSE06 saddle search and single point, in our DFT code, 2 runs (175 atoms): 30 to 32 s each on one H100.", "r²SCAN relaxation and single point, in our DFT code, 2 runs (175 atoms): 247 to 268 s each on 8 vCPUs (AMD EPYC, Intel Xeon).", "HSE06 relaxation and single point, in our DFT code, 2 runs (175 atoms): 23 s each on one H100.", "the whole cell's rough r²SCAN force constants, by finite differences, in our DFT code, 3 runs (175 atoms): 212 to 223 s each on one H100."]}